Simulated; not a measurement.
{"series": "Paramagnetic pairs with Ca on a site of Ga in β-Ga₂O₃, at the charge +3", "what_changes": "its partner (a small v is a vacancy)", "about": "These values are gathered from the members' own records, and the series may have further members that aren't given here. A pair of members is compared in the methods that have both. The methods disagree on it if two put it in opposite orders, each by more than any stated margin, and it's otherwise too close to tell if one is within that margin. Signs are counted likewise. A percentage is null where the mean size is within the margin. Agreement between methods doesn't show that they're right.", "quantities": [{"quantity": "the principal hyperfine coupling of ⁶⁹Ga, for the shell and along the axis where it's largest in HSE06, in MHz", "methods_and_checks": ["These are calculated by DFT in VASP, in HSE06, a dielectric-dependent PBE0, r²SCAN and PBEsol, all at HSE06's static structure, with no spin–orbit coupling. Even in the hybrids, a small isotropic part can be off by tens of per cent or more for that reason, as each record's tests on radicals show. Each cell has one k-point. For the same spin density a coupling goes as 1/S. Against measured couplings, HSE06's median error in size was 7% for nuclei other than transition-metal guests' own, which passed our check, and 39% for those, which missed it: d³ and d⁵ ions were too small, and the d⁷ and d⁸ ions of Co, Ni and Cu too large."], "members": [{"member": "N_O, S = 1/2", "note": "on site 1 of O's 3 kinds (3 Ga at a mean 1.91 Å in the crystal) and site 2 of Ga's 2 kinds (6 O at a mean 2.00 Å in the crystal)", "HSE06": 72.0, "DD-PBE0": 70.9, "r²SCAN": 86.0, "PBEsol": 102.0}, {"member": "v_O, S = 1", "note": "on site 1 of Ga's 2 kinds (4 O at a mean 1.84 Å in the crystal) and site 1 of O's 3 kinds (3 Ga at a mean 1.91 Å in the crystal)", "HSE06": -38.3, "DD-PBE0": -38.0, "r²SCAN": -39.2, "PBEsol": -34.9}], "agreement": {"margin": 1.0, "all methods": {"on_each_member's_sign": {"agree": 2, "disagree": 0}, "on_each_pair's_order": {"agree": 1, "disagree": 0}}, "DD-PBE0 against HSE06": {"on_each_member's_sign": {"agree": 2, "disagree": 0}, "on_each_pair's_order": {"agree": 1, "disagree": 0}, "mean_difference": -0.4, "mean_absolute_difference_as_percent_of_the_mean_size": 1.3, "mean_absolute_difference_in_changes_between_members_as_percent_of_their_mean_size": 1.3}, "r²SCAN against HSE06": {"on_each_member's_sign": {"agree": 2, "disagree": 0}, "on_each_pair's_order": {"agree": 1, "disagree": 0}, "mean_difference": 6.55, "mean_absolute_difference_as_percent_of_the_mean_size": 13.5, "mean_absolute_difference_in_changes_between_members_as_percent_of_their_mean_size": 13.5}, "PBEsol against HSE06": {"on_each_member's_sign": {"agree": 2, "disagree": 0}, "on_each_pair's_order": {"agree": 1, "disagree": 0}, "mean_difference": 16.7, "mean_absolute_difference_as_percent_of_the_mean_size": 30.3, "mean_absolute_difference_in_changes_between_members_as_percent_of_their_mean_size": 24.1}}}, {"quantity": "the principal hyperfine coupling of ¹⁷O, for the shell and along the axis where it's largest in HSE06, in MHz", "methods_and_checks": ["These are calculated by DFT in VASP, in HSE06, a dielectric-dependent PBE0, r²SCAN and PBEsol, all at HSE06's static structure, with no spin–orbit coupling. Even in the hybrids, a small isotropic part can be off by tens of per cent or more for that reason, as each record's tests on radicals show. Each cell has one k-point. For the same spin density a coupling goes as 1/S. Against measured couplings, HSE06's median error in size was 7% for nuclei other than transition-metal guests' own, which passed our check, and 39% for those, which missed it: d³ and d⁵ ions were too small, and the d⁷ and d⁸ ions of Co, Ni and Cu too large."], "members": [{"member": "N_O, S = 1/2", "note": "on site 1 of O's 3 kinds (3 Ga at a mean 1.91 Å in the crystal) and site 2 of Ga's 2 kinds (6 O at a mean 2.00 Å in the crystal)", "HSE06": -75.7, "DD-PBE0": -75.9, "r²SCAN": -84.8, "PBEsol": -65.8}, {"member": "v_O, S = 1", "note": "on site 1 of Ga's 2 kinds (4 O at a mean 1.84 Å in the crystal) and site 1 of O's 3 kinds (3 Ga at a mean 1.91 Å in the crystal)", "HSE06": -155.0, "DD-PBE0": -157.0, "r²SCAN": -164.0, "PBEsol": -107.0}], "agreement": {"margin": 1.0, "all methods": {"on_each_member's_sign": {"agree": 2, "disagree": 0}, "on_each_pair's_order": {"agree": 1, "disagree": 0}}, "DD-PBE0 against HSE06": {"on_each_member's_sign": {"agree": 2, "disagree": 0}, "on_each_pair's_order": {"agree": 1, "disagree": 0}, "mean_difference": -1.1, "mean_absolute_difference_as_percent_of_the_mean_size": 1.0, "mean_absolute_difference_in_changes_between_members_as_percent_of_their_mean_size": 2.3}, "r²SCAN against HSE06": {"on_each_member's_sign": {"agree": 2, "disagree": 0}, "on_each_pair's_order": {"agree": 1, "disagree": 0}, "mean_difference": -9.05, "mean_absolute_difference_as_percent_of_the_mean_size": 7.8, "mean_absolute_difference_in_changes_between_members_as_percent_of_their_mean_size": 0.1}, "PBEsol against HSE06": {"on_each_member's_sign": {"agree": 2, "disagree": 0}, "on_each_pair's_order": {"agree": 1, "disagree": 0}, "mean_difference": 29.0, "mean_absolute_difference_as_percent_of_the_mean_size": 25.1, "mean_absolute_difference_in_changes_between_members_as_percent_of_their_mean_size": 48.0}}}]}